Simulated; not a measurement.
{"property": "binding of a point defect to a dislocation", "host": "Zr", "host_structure": "hcp", "dislocation": "prismatic ⟨a⟩ edge dislocation", "burgers_vector": "1/3⟨11-20⟩, 3.18 Å long", "line": "[0001]", "glide_plane": "{1-100}", "defect": "interstitial O", "series": ["Interstitials at the prismatic ⟨a⟩ edge dislocation in Zr, by defect", "Interstitial O at the dislocations of Zr, by dislocation", "Interstitial O at the prismatic ⟨a⟩ edge dislocation in hcp elements, by host"], "definition": "The defect's energy in the perfect crystal less that at its best place found at the core, each over the same cell without it, so that a positive value means attraction. The defect is defined by the atoms added and removed, and may take any shape.", "cell": "A periodic cell of 648 atoms, 10.2 Å long along the line, has two straight dislocations of opposite sign. Each lies 25 Å from the nearest other, and the cell was strained to cancel its mean normal stresses across the line, which leaves shear stresses of up to 0.1 GPa. Like dislocations repeat every 43 Å on a glide plane, which makes a split or spread core narrower than a lone one. One dislocation takes the defect.", "method": "Plane-wave PAW DFT in our DFT code, at 0 K, with no vibrations or spin–orbit coupling. Every run has a cutoff of 330 eV (the middle of its fade, and below the program's default for many elements) and Gaussian smearing of 0.25 eV. PBEsol relaxed the structures, at its own lattice. The values in r²SCAN and RPBE are single points on those, scaled to each one's own volume. Each supercell's energy follows our DFT code's search for lower electronic states, magnetic ones included. The reference is a perfect supercell of 256 atoms with the same length along the line. Forces are under 0.02 eV/Å, with the atoms over 13 Å across the line from the defect held, on a 1×1×2 k-mesh that is shifted by a quarter step. Half-shifted meshes of 2×2×6 and 3×3×6 in the two cells, run from the same moments with no new search, change PBEsol's binding by +0.00 eV, which is added to each method's value. They also decide between places within 0.08 eV.", "search": "At the core the learned potential PET-MAD made 72 relaxations, from unlike hollows and other places and from random leaps. DFT relaxed 4 structures: the lowest of those. The perfect crystal was searched likewise, with 1 in DFT.", "known_errors": "This kind of calculation narrowly missed its check against measurements. r²SCAN gave 9 of 13 bindings within a factor of 1.5 (median error 18%), while H in Al, N in Fe, O in Ta and Ag in Al were 36 to 70% too weak. Differences between like cases had 13 of 16 signs right, but a median error of 53%, where 50% was allowed. That covers only the hosts Al, Fe, Ni, Cu, Ag, Ta and W. In a test with embedded-atom potentials, this cell bound a vacancy 27% more strongly in Mg and 57% more strongly in Zr than a cell over twice as wide. In 5 DFT repeats, a line at least half as long again changed the binding by 0.015 eV (3%) on average. In 11 random cases, a search twice as wide and from another seed changed none by over 0.03 eV (3%). On nine bindings in Al, Cu, Mo and W, eight of them in smaller cells, r²SCAN in VASP differed by 0.012 eV (2%) on average, and by at most 0.035 eV (9%). On 27 in Al, Nb and Ta it differed by 0.029 eV (4%) on average, and most for Fe, whose moments differed too: by 0.12 eV (14%) in Ta, and by 0.23 eV in Nb, where our DFT code found no binding. In 58 tests of r²SCAN, PBEsol and RPBE on small cells, these settings gave forces within 0.5% of those at 600 eV with the default cores.", "binding_energy_eV": {"PBEsol": 0.09, "r²SCAN": 0.08, "RPBE": 0.08}, "agreement": "All find attraction. They span 0.01 eV, or 12% of their mean size.", "by_place": {"about": "PBEsol's binding at each unlike place that it relaxed, on the relaxations' mesh, plus the finer meshes' change of the best place's binding. So the other rows can be 0.1 eV off.", "columns": ["x from the core's middle (Å)", "y", "the clean site's volume (% over the crystal's)", "nearest atoms", "binding (eV)"], "rows": [[-2.2, 3.4, 3.5, "6 Zr at 2.23–2.28 Å", 0.09], [8.4, -2.0, -1.7, "6 Zr at 2.21–2.27 Å", -0.08], [1.1, 1.4, 3.7, "6 Zr at 2.17–2.40 Å", -0.18]]}, "structures_in_PBEsol": {"about": "Of the main states. Atoms are given in Å from the guest, with z along the line, and at the core y normal to {1-100}. The crystal's nearest neighbours are 3.17 Å apart. An interstitial's clean site is the six nearest atoms of the clean cell. A Löwdin charge depends on its basis, and suits only a comparison of the two places.", "clean_core": {"atoms_unlike_the_crystal's_by_common_neighbour_analysis_in_5.12_ang_of_line": {"other": 16}}, "at_the_core": {"ang_from_the_core's_middle": 4.0, "side": "away from the extra half-plane (stretched)", "clean_site's_Voronoi_volume_percent_over_the_crystal's": 3.5, "nearest_atoms": "6 Zr at 2.23–2.28 Å", "host_atoms_that_moved_over_0.3_bonds": 0, "Lowdin_charge_e": -0.56, "moment_added_to_the_cell_muB": 0.0, "atoms": ["O 0.00 0.00 0.00", "Zr 0.02 -1.86 -1.24", "Zr -1.67 -0.77 1.29", "Zr 1.67 -0.76 1.31", "Zr 0.00 1.88 1.29", "Zr -1.61 0.98 -1.28", "Zr 1.62 0.97 -1.28", "Zr 0.00 3.72 -1.29", "Zr -3.32 -1.82 -1.26", "Zr -1.22 -3.59 1.27", "Zr -3.32 1.87 1.28", "Zr 3.33 -1.87 -1.25", "Zr 3.34 1.86 1.28", "Zr 1.72 -3.58 1.27", "Zr 1.68 -0.74 -3.82", "Zr -1.68 -0.75 -3.82", "Zr 0.00 1.88 -3.84", "Zr -1.65 0.98 3.83", "Zr 0.03 -1.87 3.86", "Zr 1.67 0.96 3.84"]}, "in_the_perfect_crystal": {"nearest_atoms": "6 Zr at 2.24 Å", "host_atoms_that_moved_over_0.3_bonds": 0, "Lowdin_charge_e": -0.54, "moment_added_to_the_cell_muB": 0.0, "atoms": ["O 0.00 0.00 0.00", "Zr -1.59 -0.92 -1.29", "Zr 0.00 -1.84 1.29", "Zr -1.59 0.92 1.29", "Zr 1.59 0.92 1.29", "Zr 1.59 -0.92 -1.29", "Zr 0.00 1.84 -1.29", "Zr -3.20 1.85 -1.29", "Zr 0.00 -3.69 -1.29", "Zr -3.20 -1.85 1.29", "Zr 3.20 -1.85 1.29", "Zr 0.00 3.69 1.29", "Zr 3.20 1.85 -1.29", "Zr -1.60 -0.92 3.83", "Zr 1.60 0.92 -3.83", "Zr 1.60 -0.92 3.84", "Zr 0.00 -1.85 -3.84", "Zr 0.00 1.85 3.84", "Zr -1.60 0.92 -3.84"]}}, "run_times": ["PBEsol relaxation of the host alone in the dipole's cell, with a search for lower electronic states, in our DFT code (648 atoms): 279 s on one H100.", "a search of a defect's sites and shapes, with the learned potential PET-MAD, 2 runs (256 to 648 atoms): 254 to 345 s each on 16 vCPUs (AMD EPYC).", "PBEsol relaxation of the defect in the dipole's cell, with a search for lower electronic states, in our DFT code, 4 runs (649 atoms): 213 to 267 s each on one H100.", "PBEsol single point of the host alone in the dipole's cell, on a finer mesh, in our DFT code (648 atoms): 116 s on one H100.", "PBEsol single point of the defect in the dipole's cell, on a finer mesh, in our DFT code (649 atoms): 137 s on one H100.", "r²SCAN single point of the defect in the dipole's cell, with a search for lower electronic states, in our DFT code (649 atoms): 464 s on one H100.", "r²SCAN single point of the host alone in the dipole's cell, with a search for lower electronic states, in our DFT code (648 atoms): 447 s on one H100.", "RPBE single point of the defect in the dipole's cell, with a search for lower electronic states, in our DFT code (649 atoms): 193 s on one H100.", "RPBE single point of the host alone in the dipole's cell, with a search for lower electronic states, in our DFT code (648 atoms): 210 s on one H100.", "PBEsol relaxation of the host alone in the perfect supercell, with a search for lower electronic states, in our DFT code (256 atoms): 39 s on one H100.", "PBEsol relaxation of the defect in the perfect supercell, with a search for lower electronic states, in our DFT code (257 atoms): 42 s on one H100.", "PBEsol single point of the host alone in the perfect supercell, on a finer mesh, in our DFT code (256 atoms): 26 s on one H100.", "PBEsol single point of the defect in the perfect supercell, on a finer mesh, in our DFT code (257 atoms): 33 s on one H100.", "r²SCAN single point of the defect in the perfect supercell, with a search for lower electronic states, in our DFT code (257 atoms): 65 s on one H100.", "r²SCAN single point of the host alone in the perfect supercell, with a search for lower electronic states, in our DFT code (256 atoms): 64 s on one H100.", "RPBE single point of the defect in the perfect supercell, with a search for lower electronic states, in our DFT code (257 atoms): 39 s on one H100.", "RPBE single point of the host alone in the perfect supercell, with a search for lower electronic states, in our DFT code (256 atoms): 40 s on one H100."]}